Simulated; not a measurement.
{"series": "Adsorption of O on wurtzite ZnO(10-10)", "what_changes": "how the surface is ended", "about": "These values are gathered from the members' own records, and the series may have further members that aren't given here. A pair of members is compared in the methods that have both. The methods disagree on it if two put it in opposite orders, each by more than any stated margin, and it's otherwise too close to tell if one is within that margin. Signs are counted likewise. A percentage is null where the mean size is within the margin. Agreement between methods doesn't show that they're right.", "quantities": [{"quantity": "adsorption energy, in eV", "methods_and_checks": ["Plane-wave PAW DFT, with one adsorbate in a periodic slab's cell. A learned potential proposed the poses, r²SCAN+rVV10 relaxed the best, and the other functionals took its lowest structure, which they relaxed again on metals and left as it was elsewhere, so another form may be lower in them. Each value is for the lowest structure found in which the adsorbate stays whole, counted from the clean slab and the free adsorbate, and is negative for binding. A member that reacted in every start, or in effect in its lowest structure, is missing. Reactions weren't searched for and no barrier was calculated, so a member with no remark on a lower product may be only metastable too. Members can also differ in their cell, as each one's coverage shows, and unlike surfaces in their slab's thickness and in how fully they're ended."], "members": [{"member": "bare wurtzite ZnO(10-10)", "note": "0.7 per nm²; O bonded to the surface's Zn at 1.86 Å, with 1 Zn–O bond of the slab opened; its class is unchecked against measurements", "r²SCAN+rVV10": -1.81, "rev-vdW-DF2": -2.15, "RPBE-D3": -1.88, "HSE06-D3": -1.64, "ωB97M-V": -1.73}, {"member": "fluorinated wurtzite ZnO(10-10), with 11.9 F per nm²", "note": "0.7 per nm²; O bonded to the surface's Zn at 1.98 Å, with 2 Zn–O bonds of the slab opened, reaching below the outermost atoms; counted from a metastable form of the clean slab; its class is unchecked against measurements", "r²SCAN+rVV10": -2.1, "rev-vdW-DF2": -2.33, "RPBE-D3": -1.94, "HSE06-D3": -1.85, "ωB97M-V": -2.0}, {"member": "hydroxylated wurtzite ZnO(10-10), with 3.0 terminal OH, 3.0 bridging OH and 3.0 H₂O per nm²", "note": "0.7 per nm²; O bonded to the surface's Zn at 2.03 Å, with 2 Zn–O bonds of the slab opened, reaching below the outermost atoms; the search also met a lower product of a reaction, at -1.87 eV in r²SCAN+rVV10; its class is unchecked against measurements", "r²SCAN+rVV10": -1.8, "rev-vdW-DF2": -2.11, "RPBE-D3": -1.71, "HSE06-D3": -1.6, "ωB97M-V": -1.64}], "agreement": {"margin": 0.05, "all methods": {"on_each_member's_sign": {"agree": 3, "disagree": 0}, "on_each_pair's_order": {"agree": 2, "disagree": 0, "too_close_to_tell": 1}}, "rev-vdW-DF2 against r²SCAN+rVV10": {"on_each_member's_sign": {"agree": 3, "disagree": 0}, "on_each_pair's_order": {"agree": 2, "disagree": 0, "too_close_to_tell": 1}, "mean_difference": -0.293, "mean_absolute_difference_as_percent_of_the_mean_size": 15.4, "mean_absolute_difference_in_changes_between_members_as_percent_of_their_mean_size": 36.7}, "RPBE-D3 against r²SCAN+rVV10": {"on_each_member's_sign": {"agree": 3, "disagree": 0}, "on_each_pair's_order": {"agree": 2, "disagree": 0, "too_close_to_tell": 1}, "mean_difference": 0.06, "mean_absolute_difference_as_percent_of_the_mean_size": 5.6, "mean_absolute_difference_in_changes_between_members_as_percent_of_their_mean_size": 76.7}, "HSE06-D3 against r²SCAN+rVV10": {"on_each_member's_sign": {"agree": 3, "disagree": 0}, "on_each_pair's_order": {"agree": 2, "disagree": 0, "too_close_to_tell": 1}, "mean_difference": 0.207, "mean_absolute_difference_as_percent_of_the_mean_size": 10.9, "mean_absolute_difference_in_changes_between_members_as_percent_of_their_mean_size": 26.7}, "ωB97M-V against r²SCAN+rVV10": {"on_each_member's_sign": {"agree": 3, "disagree": 0}, "on_each_pair's_order": {"agree": 2, "disagree": 0, "too_close_to_tell": 1}, "mean_difference": 0.113, "mean_absolute_difference_as_percent_of_the_mean_size": 6.0, "mean_absolute_difference_in_changes_between_members_as_percent_of_their_mean_size": 26.7}}}]}